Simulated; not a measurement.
{"formula": "La3CmO4Cl4", "space_group": "Pmm2", "property": "Bader charges", "method": {"name": "r²SCAN, with Bader's analysis of the density", "program": "our DFT code", "known_error": "In our tests on over 100 crystals, our DFT code's and VASP's mean charges of an element differed by 0.01 e in the median, and by about 0.3 e at most, in perchlorates, where our DFT code's match a calculation with all the electrons."}, "notes": ["A Bader charge is not an oxidation state: in a salt it's usually smaller, and in an alloy it also counts how the atoms share the space.", "Our own script averages the atoms' charges, and gives any maximum of the density on a bond between two like atoms of a non-metal or metalloid to those atoms.", "The values leave out spin–orbit coupling.", "The remaining notes are on the crystal's structure and ground state.", "Nearly all the compounds of Cm from which the hull is built are copies of like elements' compounds, so a missing competing phase is likelier than usual.", "The gap in r²SCAN is typically 20 to 30% too narrow, by our tests.", "With spin–orbit coupling a gap in r²SCAN is usually too narrow, so it needn't be nearer the real one than the gap without.", "r²SCAN can choose the wrong magnetic order, or give one to a crystal that really has none."], "values": {"mean_charges_e": {"La": 2.13, "Cm": 2.1, "O": -1.34, "Cl": -0.79}, "mean_basin_volumes_Å3": {"La": 18.9, "Cm": 18.1, "O": 12.6, "Cl": 26.4}}, "structure": {"cell": {"a": 4.088, "b": 8.171, "c": 6.918}, "sites": [["La", "1a", 0, 0, 0], ["La", "2h", 0.5, 0.2515, 0.3527], ["Cm", "1b", 0, 0.5, 0.0075], ["O", "1c", 0.5, 0, 0.1769], ["O", "1d", 0.5, 0.5, 0.1736], ["O", "2g", 0, 0.2544, 0.1756], ["Cl", "1a", 0, 0, 0.5449], ["Cl", "1b", 0, 0.5, 0.5514], ["Cl", "2h", 0.5, 0.2529, 0.8104]], "relaxed_in": "r²SCAN", "starting_structure": "a guess, made by putting other elements into another crystal's structure, with its cell estimated from like compounds, by learned potentials and a fit to DFT's volumes"}, "ground_state": {"method": "r²SCAN", "program": "our DFT code", "energy_above_hull_meV_per_atom": 4, "magnetic_order": "antiferromagnetic"}, "run_times": {"this_property": ["Our DFT code, r²SCAN single point with Bader charges (24 atoms, 96 k-points, spin-polarised): 64 s on 16 vCPUs (Intel Xeon)."]}}